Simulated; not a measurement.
{"series": "Thermal ALD from Ti(N(CH3)2)4 and SiH3CH3", "what_changes": "the film or its face", "about": "These values are gathered from the members' own records, and the series may have further members that aren't given here. A pair of members is compared in the methods that have both. The methods disagree on it if two put it in opposite orders, each by more than any stated margin, and it's otherwise too close to tell if one is within that margin. Signs are counted likewise. A percentage is null where the mean size is within the margin. Agreement between methods doesn't show that they're right.", "quantities": [{"quantity": "the lowest temperature at which the precursor by itself goes on depositing its metal, or a carbide, nitride, oxide or phosphide of it, in K", "methods_and_checks": ["Our own mean-field simulations of thermal ALD on one face of the film, every 25 °C from 50 to 650 °C, with rate constants from plane-wave DFT: rev-vdW-DF2's structures and vibrations, and each functional's single points. Doses are 10 Pa of the precursor for 2 s and 100 Pa of each co-reactant for 10 s. optB88-vdW is close kin to rev-vdW-DF2, and RPBE has no dispersion, which can give a molecule a false barrier to landing. The model has only the film's own surface and buries free carbon only where a quantity says so, so it can miss the decomposition that ends a real window. It assumes that by-products never return, so that an uphill cycle can run, that a dose of Si or B limits itself, and that just one layer of a compound film can react in a cycle, and mixes freely. It also assumes that H and a co-reactant's own species don't crowd the precursor's, though in DFT's layers they do. Many windows rest on that, so a note gives rev-vdW-DF2's value with shared crowding where it differs. Each cycle has its own list of steps, whose choice can change a carbon-bearing precursor's growth hundreds of times, and decide whether there is any. A full layer can jam, since a step's products need their whole size in it, which can give a false lack of growth. Growth can be very sensitive to those sizes: making one residue 7% smaller cut one cycle's a hundredfold, and giving fragments that differ only in H their own sizes, in place of one, moved some onsets by over 200 K, in several functionals alike. Growth counts as the film's where it's near its composition, the precursor doesn't go on depositing with its residues, and no one foreign solid stays favoured, with over one atom a nm² of its foreign elements on the face, through all the doses (in unlimited growth, the precursor's) of the last cycle, or of most of the last ones where they swing. One usually is after some dose, so a real film may be impure. Growth doesn't count as self-limited where a longer dose of the precursor, or of a co-reactant with Al or Zn, was found to raise the deposit steeply, to several layers. All four functionals put every checked deposition from a halide, a carbonyl or RuO4 too far uphill, by about half of its enthalpy's mean size, so a lack of growth, or etching, may be false even where they agree. This model missed our pass mark against published processes (70% of each outcome right, and temperatures within 50 K, better than guessing their median and 75% in order). So did an earlier version, whose cases guided its changes. It ran at its own doses, on flat faces, and is fitted to no case, but wasn't built blind to any. Growth counted, self-limited or not, at any temperature that the paper tried, unless one foreign solid stayed favoured. The figures are rev-vdW-DF2's. Its new cases are too few for a pass. Of 6 processes that grew the metal, it grew it in 3, but all of those are just old cases with one more dose. In 6 that grew an oxide or a nitride, it grew no metal, but nothing else either. For 7 precursors, its temperatures of decomposition were a mean 219 K from the published ones (42% of the absolute temperature; +162 K with its sign), or 120 K (23%; +40 K) if their carbon can become graphite, against 85 K for guessing their median. Many of the published ones are only upper bounds, and one is disputed. On the old cases, which are no test of the changes, it grew the metal in 19 of the 24 that did (RPBE in 4, and rev-vdW-DF2 in 2 if every adsorbate crowds every other), and wrongly in 3 of the 11 that didn't. It was off by 78 K (16%; +58 K) in 18 lowest reported temperatures of growth, against 47 K for guessing, and by 267 K (50%; +255 K) in 8 of decomposition, or 126 K (24%; +37 K) with graphite, against 86 K. Temperatures outside 50 to 650 °C count as those ends, and without graphite 9 of the 15 precursors didn't decompose below 650 °C. Most of the processes that grew the metal burn the ligands of Ru, Rh or Ir, and none confirms the model's growth from a chloride, or of a silicide or an aluminide. The model also missed our pass mark on published processes for Co, Cu, Ni, Pt, W and four nitrides, with no silicide or aluminide among them. They were listed beforehand, but the model was then changed after runs on closely related cycles, and a few weren't calculated. In rev-vdW-DF2 it grew the metal in 13 of 15 that did (7 if every adsorbate crowds every other, and 4 in RPBE), though two of those were only a Cu precursor's own decomposition. The count stayed at 13 until more of nitrogen's steps were added, which made it 14, but that came after these results had been seen, so the gain is no test. It grew the metal in just 2 of 12 more that had been set aside as poorer tests. It grew a conducting nitride in 2 of 10 that did, and only from 450 °C. Of 28 that gave an oxide, another nitride or nothing, it wrongly grew the conductor in 11 (4 with that crowding), and nothing in 14. With O₂ or O₃ as the only co-reactant, all 12 processes of Co, Cu, Ni and W really gave oxides, but it gave the metal in 7. It was off by a mean 122 K (23% of the absolute temperature; +89 K with its sign) in 11 lowest reported temperatures of growth, most of all on the nitrides, against 79 K for guessing their median. In 11 temperatures of decomposition, many only bounds and none on Cu or Ni, it was off by 264 K (51%; +264 K), or 135 K (26%; +84 K) with graphite, against 66 K. Those figures count as 650 °C the 2 that didn't grow below that, and the 7 that didn't decompose (1 with graphite)."], "members": [{"member": "C49-TiSi₂(021)", "note": "No temperature can be given in rev-vdW-DF2, r²SCAN+rVV10, optB88-vdW and RPBE. The precursor's carbon has no sink in the model's main runs, so any that stays shuts the face, and limits the growth by assumption. A lack of deposition by the precursor alone, or a window's upper end, is therefore no sign that it's stable. In the other limit, if its carbon can also become graphite with no barrier, which may be too easy, the precursor alone first goes on depositing at 600 °C in rev-vdW-DF2. Only bare C atoms and chains become graphite, so any other fragments can jam the face, and delay that by over 100 K."}, {"member": "C54-TiSi₂(111)", "note": "No temperature can be given in RPBE. With shared crowding, 448 K. Any metal from the precursor by itself grows at this compound face's rates, though it would soon cover the face, so such growth may be false. The precursor's carbon has no sink in the model's main runs, so any that stays shuts the face, and limits the growth by assumption. A lack of deposition by the precursor alone, or a window's upper end, is therefore no sign that it's stable. In the other limit, if its carbon can also become graphite with no barrier, which may be too easy, the precursor alone first goes on depositing at 150 °C in rev-vdW-DF2. Only bare C atoms and chains become graphite, so any other fragments can jam the face, and delay that by over 100 K.", "rev-vdW-DF2": 523.0, "r²SCAN+rVV10": 523.0, "optB88-vdW": 473.0}, {"member": "C54-TiSi₂(131)", "note": "No temperature can be given in rev-vdW-DF2, r²SCAN+rVV10, optB88-vdW and RPBE. The precursor's carbon has no sink in the model's main runs, so any that stays shuts the face, and limits the growth by assumption. A lack of deposition by the precursor alone, or a window's upper end, is therefore no sign that it's stable. In the other limit, if its carbon can also become graphite with no barrier, which may be too easy, the precursor alone first goes on depositing at 375 °C in rev-vdW-DF2. Only bare C atoms and chains become graphite, so any other fragments can jam the face, and delay that by over 100 K."}, {"member": "TiSi(210)", "note": "No temperature can be given in RPBE. With shared crowding, 498 K. Any metal from the precursor by itself grows at this compound face's rates, though it would soon cover the face, so such growth may be false. The precursor's carbon has no sink in the model's main runs, so any that stays shuts the face, and limits the growth by assumption. A lack of deposition by the precursor alone, or a window's upper end, is therefore no sign that it's stable. In the other limit, if its carbon can also become graphite with no barrier, which may be too easy, the precursor alone first goes on depositing at 200 °C in rev-vdW-DF2. Only bare C atoms and chains become graphite, so any other fragments can jam the face, and delay that by over 100 K.", "rev-vdW-DF2": 548.0, "r²SCAN+rVV10": 598.0, "optB88-vdW": 548.0}, {"member": "Ti₅Si₃(0001)", "note": "No temperature can be given in rev-vdW-DF2, r²SCAN+rVV10, optB88-vdW and RPBE. The precursor's carbon has no sink in the model's main runs, so any that stays shuts the face, and limits the growth by assumption. A lack of deposition by the precursor alone, or a window's upper end, is therefore no sign that it's stable. In the other limit, if its carbon can also become graphite with no barrier, which may be too easy, the precursor alone still stops up to 650 °C in rev-vdW-DF2. Other residues, or fragments that don't reach bare C, can still shut the face, so that is no sign of stability either. Near or below the simulated amounts of C*, DFT's layers rebuild the face or react, so their saturation is unsure, and a real face may go on reacting."}], "agreement": {"margin": 25.0, "all methods": {"on_each_member's_sign": {"agree": 2, "disagree": 0}, "on_each_pair's_order": {"agree": 0, "disagree": 0, "too_close_to_tell": 1}}, "r²SCAN+rVV10 against rev-vdW-DF2": {"on_each_member's_sign": {"agree": 2, "disagree": 0}, "on_each_pair's_order": {"agree": 0, "disagree": 0, "too_close_to_tell": 1}, "mean_difference": 25.0, "mean_absolute_difference_as_percent_of_the_mean_size": 4.7, "mean_absolute_difference_in_changes_between_members_as_percent_of_their_mean_size": null}, "optB88-vdW against rev-vdW-DF2": {"on_each_member's_sign": {"agree": 2, "disagree": 0}, "on_each_pair's_order": {"agree": 0, "disagree": 0, "too_close_to_tell": 1}, "mean_difference": -25.0, "mean_absolute_difference_as_percent_of_the_mean_size": 4.7, "mean_absolute_difference_in_changes_between_members_as_percent_of_their_mean_size": null}}}, {"quantity": "the lowest temperature at which one dose of the precursor by itself leaves a C atom a nm² in broken ligands, in K", "methods_and_checks": ["Our own mean-field simulations of thermal ALD on one face of the film, every 25 °C from 50 to 650 °C, with rate constants from plane-wave DFT: rev-vdW-DF2's structures and vibrations, and each functional's single points. Doses are 10 Pa of the precursor for 2 s and 100 Pa of each co-reactant for 10 s. optB88-vdW is close kin to rev-vdW-DF2, and RPBE has no dispersion, which can give a molecule a false barrier to landing. The model has only the film's own surface and buries free carbon only where a quantity says so, so it can miss the decomposition that ends a real window. It assumes that by-products never return, so that an uphill cycle can run, that a dose of Si or B limits itself, and that just one layer of a compound film can react in a cycle, and mixes freely. It also assumes that H and a co-reactant's own species don't crowd the precursor's, though in DFT's layers they do. Many windows rest on that, so a note gives rev-vdW-DF2's value with shared crowding where it differs. Each cycle has its own list of steps, whose choice can change a carbon-bearing precursor's growth hundreds of times, and decide whether there is any. A full layer can jam, since a step's products need their whole size in it, which can give a false lack of growth. Growth can be very sensitive to those sizes: making one residue 7% smaller cut one cycle's a hundredfold, and giving fragments that differ only in H their own sizes, in place of one, moved some onsets by over 200 K, in several functionals alike. Growth counts as the film's where it's near its composition, the precursor doesn't go on depositing with its residues, and no one foreign solid stays favoured, with over one atom a nm² of its foreign elements on the face, through all the doses (in unlimited growth, the precursor's) of the last cycle, or of most of the last ones where they swing. One usually is after some dose, so a real film may be impure. Growth doesn't count as self-limited where a longer dose of the precursor, or of a co-reactant with Al or Zn, was found to raise the deposit steeply, to several layers. All four functionals put every checked deposition from a halide, a carbonyl or RuO4 too far uphill, by about half of its enthalpy's mean size, so a lack of growth, or etching, may be false even where they agree. This model missed our pass mark against published processes (70% of each outcome right, and temperatures within 50 K, better than guessing their median and 75% in order). So did an earlier version, whose cases guided its changes. It ran at its own doses, on flat faces, and is fitted to no case, but wasn't built blind to any. Growth counted, self-limited or not, at any temperature that the paper tried, unless one foreign solid stayed favoured. The figures are rev-vdW-DF2's. Its new cases are too few for a pass. Of 6 processes that grew the metal, it grew it in 3, but all of those are just old cases with one more dose. In 6 that grew an oxide or a nitride, it grew no metal, but nothing else either. For 7 precursors, its temperatures of decomposition were a mean 219 K from the published ones (42% of the absolute temperature; +162 K with its sign), or 120 K (23%; +40 K) if their carbon can become graphite, against 85 K for guessing their median. Many of the published ones are only upper bounds, and one is disputed. On the old cases, which are no test of the changes, it grew the metal in 19 of the 24 that did (RPBE in 4, and rev-vdW-DF2 in 2 if every adsorbate crowds every other), and wrongly in 3 of the 11 that didn't. It was off by 78 K (16%; +58 K) in 18 lowest reported temperatures of growth, against 47 K for guessing, and by 267 K (50%; +255 K) in 8 of decomposition, or 126 K (24%; +37 K) with graphite, against 86 K. Temperatures outside 50 to 650 °C count as those ends, and without graphite 9 of the 15 precursors didn't decompose below 650 °C. Most of the processes that grew the metal burn the ligands of Ru, Rh or Ir, and none confirms the model's growth from a chloride, or of a silicide or an aluminide. The model also missed our pass mark on published processes for Co, Cu, Ni, Pt, W and four nitrides, with no silicide or aluminide among them. They were listed beforehand, but the model was then changed after runs on closely related cycles, and a few weren't calculated. In rev-vdW-DF2 it grew the metal in 13 of 15 that did (7 if every adsorbate crowds every other, and 4 in RPBE), though two of those were only a Cu precursor's own decomposition. The count stayed at 13 until more of nitrogen's steps were added, which made it 14, but that came after these results had been seen, so the gain is no test. It grew the metal in just 2 of 12 more that had been set aside as poorer tests. It grew a conducting nitride in 2 of 10 that did, and only from 450 °C. Of 28 that gave an oxide, another nitride or nothing, it wrongly grew the conductor in 11 (4 with that crowding), and nothing in 14. With O₂ or O₃ as the only co-reactant, all 12 processes of Co, Cu, Ni and W really gave oxides, but it gave the metal in 7. It was off by a mean 122 K (23% of the absolute temperature; +89 K with its sign) in 11 lowest reported temperatures of growth, most of all on the nitrides, against 79 K for guessing their median. In 11 temperatures of decomposition, many only bounds and none on Cu or Ni, it was off by 264 K (51%; +264 K), or 135 K (26%; +84 K) with graphite, against 66 K. Those figures count as 650 °C the 2 that didn't grow below that, and the 7 that didn't decompose (1 with graphite)."], "members": [{"member": "C49-TiSi₂(021)", "note": "None up to 923 K in RPBE. Perhaps lower in rev-vdW-DF2, r²SCAN+rVV10 and optB88-vdW. The precursor's carbon has no sink in the model's main runs, so any that stays shuts the face, and limits the growth by assumption. A lack of deposition by the precursor alone, or a window's upper end, is therefore no sign that it's stable. In the other limit, if its carbon can also become graphite with no barrier, which may be too easy, the precursor alone first goes on depositing at 600 °C in rev-vdW-DF2. Only bare C atoms and chains become graphite, so any other fragments can jam the face, and delay that by over 100 K.", "rev-vdW-DF2": 323.0, "r²SCAN+rVV10": 323.0, "optB88-vdW": 323.0}, {"member": "C54-TiSi₂(111)", "note": "None up to 923 K in RPBE. Perhaps lower in rev-vdW-DF2 and optB88-vdW. Any metal from the precursor by itself grows at this compound face's rates, though it would soon cover the face, so such growth may be false. The precursor's carbon has no sink in the model's main runs, so any that stays shuts the face, and limits the growth by assumption. A lack of deposition by the precursor alone, or a window's upper end, is therefore no sign that it's stable. In the other limit, if its carbon can also become graphite with no barrier, which may be too easy, the precursor alone first goes on depositing at 150 °C in rev-vdW-DF2. Only bare C atoms and chains become graphite, so any other fragments can jam the face, and delay that by over 100 K.", "rev-vdW-DF2": 323.0, "r²SCAN+rVV10": 348.0, "optB88-vdW": 323.0}, {"member": "C54-TiSi₂(131)", "note": "None up to 923 K in RPBE. Perhaps lower in rev-vdW-DF2, r²SCAN+rVV10 and optB88-vdW. The precursor's carbon has no sink in the model's main runs, so any that stays shuts the face, and limits the growth by assumption. A lack of deposition by the precursor alone, or a window's upper end, is therefore no sign that it's stable. In the other limit, if its carbon can also become graphite with no barrier, which may be too easy, the precursor alone first goes on depositing at 375 °C in rev-vdW-DF2. Only bare C atoms and chains become graphite, so any other fragments can jam the face, and delay that by over 100 K.", "rev-vdW-DF2": 323.0, "r²SCAN+rVV10": 323.0, "optB88-vdW": 323.0}, {"member": "TiSi(210)", "note": "None up to 923 K in RPBE. Perhaps lower in rev-vdW-DF2 and optB88-vdW. With shared crowding, 398 K. Any metal from the precursor by itself grows at this compound face's rates, though it would soon cover the face, so such growth may be false. The precursor's carbon has no sink in the model's main runs, so any that stays shuts the face, and limits the growth by assumption. A lack of deposition by the precursor alone, or a window's upper end, is therefore no sign that it's stable. In the other limit, if its carbon can also become graphite with no barrier, which may be too easy, the precursor alone first goes on depositing at 200 °C in rev-vdW-DF2. Only bare C atoms and chains become graphite, so any other fragments can jam the face, and delay that by over 100 K.", "rev-vdW-DF2": 323.0, "r²SCAN+rVV10": 398.0, "optB88-vdW": 323.0}, {"member": "Ti₅Si₃(0001)", "note": "None up to 923 K in RPBE. Perhaps lower in rev-vdW-DF2, r²SCAN+rVV10 and optB88-vdW. The precursor's carbon has no sink in the model's main runs, so any that stays shuts the face, and limits the growth by assumption. A lack of deposition by the precursor alone, or a window's upper end, is therefore no sign that it's stable. In the other limit, if its carbon can also become graphite with no barrier, which may be too easy, the precursor alone still stops up to 650 °C in rev-vdW-DF2. Other residues, or fragments that don't reach bare C, can still shut the face, so that is no sign of stability either. Near or below the simulated amounts of C*, DFT's layers rebuild the face or react, so their saturation is unsure, and a real face may go on reacting.", "rev-vdW-DF2": 323.0, "r²SCAN+rVV10": 323.0, "optB88-vdW": 323.0}], "agreement": {"margin": 25.0, "all methods": {"on_each_member's_sign": {"agree": 5, "disagree": 0}, "on_each_pair's_order": {"agree": 0, "disagree": 0, "too_close_to_tell": 10}}, "r²SCAN+rVV10 against rev-vdW-DF2": {"on_each_member's_sign": {"agree": 5, "disagree": 0}, "on_each_pair's_order": {"agree": 0, "disagree": 0, "too_close_to_tell": 10}, "mean_difference": 20.0, "mean_absolute_difference_as_percent_of_the_mean_size": 6.2, "mean_absolute_difference_in_changes_between_members_as_percent_of_their_mean_size": null}, "optB88-vdW against rev-vdW-DF2": {"on_each_member's_sign": {"agree": 5, "disagree": 0}, "on_each_pair's_order": {"agree": 0, "disagree": 0, "too_close_to_tell": 10}, "mean_difference": 0.0, "mean_absolute_difference_as_percent_of_the_mean_size": 0.0, "mean_absolute_difference_in_changes_between_members_as_percent_of_their_mean_size": null}}}, {"quantity": "the lowest temperature at which the precursor by itself goes on depositing if its carbon can also become graphite with no barrier, in K", "methods_and_checks": ["Our own mean-field simulations of thermal ALD on one face of the film, every 25 °C from 50 to 650 °C, with rate constants from plane-wave DFT: rev-vdW-DF2's structures and vibrations, and each functional's single points. Doses are 10 Pa of the precursor for 2 s and 100 Pa of each co-reactant for 10 s. optB88-vdW is close kin to rev-vdW-DF2, and RPBE has no dispersion, which can give a molecule a false barrier to landing. The model has only the film's own surface and buries free carbon only where a quantity says so, so it can miss the decomposition that ends a real window. It assumes that by-products never return, so that an uphill cycle can run, that a dose of Si or B limits itself, and that just one layer of a compound film can react in a cycle, and mixes freely. It also assumes that H and a co-reactant's own species don't crowd the precursor's, though in DFT's layers they do. Many windows rest on that, so a note gives rev-vdW-DF2's value with shared crowding where it differs. Each cycle has its own list of steps, whose choice can change a carbon-bearing precursor's growth hundreds of times, and decide whether there is any. A full layer can jam, since a step's products need their whole size in it, which can give a false lack of growth. Growth can be very sensitive to those sizes: making one residue 7% smaller cut one cycle's a hundredfold, and giving fragments that differ only in H their own sizes, in place of one, moved some onsets by over 200 K, in several functionals alike. Growth counts as the film's where it's near its composition, the precursor doesn't go on depositing with its residues, and no one foreign solid stays favoured, with over one atom a nm² of its foreign elements on the face, through all the doses (in unlimited growth, the precursor's) of the last cycle, or of most of the last ones where they swing. One usually is after some dose, so a real film may be impure. Growth doesn't count as self-limited where a longer dose of the precursor, or of a co-reactant with Al or Zn, was found to raise the deposit steeply, to several layers. All four functionals put every checked deposition from a halide, a carbonyl or RuO4 too far uphill, by about half of its enthalpy's mean size, so a lack of growth, or etching, may be false even where they agree. This model missed our pass mark against published processes (70% of each outcome right, and temperatures within 50 K, better than guessing their median and 75% in order). So did an earlier version, whose cases guided its changes. It ran at its own doses, on flat faces, and is fitted to no case, but wasn't built blind to any. Growth counted, self-limited or not, at any temperature that the paper tried, unless one foreign solid stayed favoured. The figures are rev-vdW-DF2's. Its new cases are too few for a pass. Of 6 processes that grew the metal, it grew it in 3, but all of those are just old cases with one more dose. In 6 that grew an oxide or a nitride, it grew no metal, but nothing else either. For 7 precursors, its temperatures of decomposition were a mean 219 K from the published ones (42% of the absolute temperature; +162 K with its sign), or 120 K (23%; +40 K) if their carbon can become graphite, against 85 K for guessing their median. Many of the published ones are only upper bounds, and one is disputed. On the old cases, which are no test of the changes, it grew the metal in 19 of the 24 that did (RPBE in 4, and rev-vdW-DF2 in 2 if every adsorbate crowds every other), and wrongly in 3 of the 11 that didn't. It was off by 78 K (16%; +58 K) in 18 lowest reported temperatures of growth, against 47 K for guessing, and by 267 K (50%; +255 K) in 8 of decomposition, or 126 K (24%; +37 K) with graphite, against 86 K. Temperatures outside 50 to 650 °C count as those ends, and without graphite 9 of the 15 precursors didn't decompose below 650 °C. Most of the processes that grew the metal burn the ligands of Ru, Rh or Ir, and none confirms the model's growth from a chloride, or of a silicide or an aluminide. The model also missed our pass mark on published processes for Co, Cu, Ni, Pt, W and four nitrides, with no silicide or aluminide among them. They were listed beforehand, but the model was then changed after runs on closely related cycles, and a few weren't calculated. In rev-vdW-DF2 it grew the metal in 13 of 15 that did (7 if every adsorbate crowds every other, and 4 in RPBE), though two of those were only a Cu precursor's own decomposition. The count stayed at 13 until more of nitrogen's steps were added, which made it 14, but that came after these results had been seen, so the gain is no test. It grew the metal in just 2 of 12 more that had been set aside as poorer tests. It grew a conducting nitride in 2 of 10 that did, and only from 450 °C. Of 28 that gave an oxide, another nitride or nothing, it wrongly grew the conductor in 11 (4 with that crowding), and nothing in 14. With O₂ or O₃ as the only co-reactant, all 12 processes of Co, Cu, Ni and W really gave oxides, but it gave the metal in 7. It was off by a mean 122 K (23% of the absolute temperature; +89 K with its sign) in 11 lowest reported temperatures of growth, most of all on the nitrides, against 79 K for guessing their median. In 11 temperatures of decomposition, many only bounds and none on Cu or Ni, it was off by 264 K (51%; +264 K), or 135 K (26%; +84 K) with graphite, against 66 K. Those figures count as 650 °C the 2 that didn't grow below that, and the 7 that didn't decompose (1 with graphite)."], "members": [{"member": "C49-TiSi₂(021)", "note": "No temperature can be given in RPBE. With shared crowding, none. The precursor's carbon has no sink in the model's main runs, so any that stays shuts the face, and limits the growth by assumption. A lack of deposition by the precursor alone, or a window's upper end, is therefore no sign that it's stable. In the other limit, if its carbon can also become graphite with no barrier, which may be too easy, the precursor alone first goes on depositing at 600 °C in rev-vdW-DF2. Only bare C atoms and chains become graphite, so any other fragments can jam the face, and delay that by over 100 K.", "rev-vdW-DF2": 873.0, "r²SCAN+rVV10": 923.0, "optB88-vdW": 898.0}, {"member": "C54-TiSi₂(111)", "note": "No temperature can be given in RPBE. Any metal from the precursor by itself grows at this compound face's rates, though it would soon cover the face, so such growth may be false. The precursor's carbon has no sink in the model's main runs, so any that stays shuts the face, and limits the growth by assumption. A lack of deposition by the precursor alone, or a window's upper end, is therefore no sign that it's stable. In the other limit, if its carbon can also become graphite with no barrier, which may be too easy, the precursor alone first goes on depositing at 150 °C in rev-vdW-DF2. Only bare C atoms and chains become graphite, so any other fragments can jam the face, and delay that by over 100 K.", "rev-vdW-DF2": 423.0, "r²SCAN+rVV10": 448.0, "optB88-vdW": 423.0}, {"member": "C54-TiSi₂(131)", "note": "No temperature can be given in RPBE. With shared crowding, 623 K. The precursor's carbon has no sink in the model's main runs, so any that stays shuts the face, and limits the growth by assumption. A lack of deposition by the precursor alone, or a window's upper end, is therefore no sign that it's stable. In the other limit, if its carbon can also become graphite with no barrier, which may be too easy, the precursor alone first goes on depositing at 375 °C in rev-vdW-DF2. Only bare C atoms and chains become graphite, so any other fragments can jam the face, and delay that by over 100 K.", "rev-vdW-DF2": 648.0, "r²SCAN+rVV10": 923.0, "optB88-vdW": 673.0}, {"member": "TiSi(210)", "note": "No temperature can be given in RPBE. With shared crowding, 498 K. Any metal from the precursor by itself grows at this compound face's rates, though it would soon cover the face, so such growth may be false. The precursor's carbon has no sink in the model's main runs, so any that stays shuts the face, and limits the growth by assumption. A lack of deposition by the precursor alone, or a window's upper end, is therefore no sign that it's stable. In the other limit, if its carbon can also become graphite with no barrier, which may be too easy, the precursor alone first goes on depositing at 200 °C in rev-vdW-DF2. Only bare C atoms and chains become graphite, so any other fragments can jam the face, and delay that by over 100 K.", "rev-vdW-DF2": 473.0, "r²SCAN+rVV10": 523.0, "optB88-vdW": 498.0}, {"member": "Ti₅Si₃(0001)", "note": "No temperature can be given in rev-vdW-DF2, r²SCAN+rVV10, optB88-vdW and RPBE. The precursor's carbon has no sink in the model's main runs, so any that stays shuts the face, and limits the growth by assumption. A lack of deposition by the precursor alone, or a window's upper end, is therefore no sign that it's stable. In the other limit, if its carbon can also become graphite with no barrier, which may be too easy, the precursor alone still stops up to 650 °C in rev-vdW-DF2. Other residues, or fragments that don't reach bare C, can still shut the face, so that is no sign of stability either. Near or below the simulated amounts of C*, DFT's layers rebuild the face or react, so their saturation is unsure, and a real face may go on reacting."}], "agreement": {"margin": 25.0, "all methods": {"on_each_member's_sign": {"agree": 4, "disagree": 0}, "on_each_pair's_order": {"agree": 5, "disagree": 0, "too_close_to_tell": 1}}, "r²SCAN+rVV10 against rev-vdW-DF2": {"on_each_member's_sign": {"agree": 4, "disagree": 0}, "on_each_pair's_order": {"agree": 5, "disagree": 0, "too_close_to_tell": 1}, "mean_difference": 100.0, "mean_absolute_difference_as_percent_of_the_mean_size": 16.5, "mean_absolute_difference_in_changes_between_members_as_percent_of_their_mean_size": 49.2}, "optB88-vdW against rev-vdW-DF2": {"on_each_member's_sign": {"agree": 4, "disagree": 0}, "on_each_pair's_order": {"agree": 6, "disagree": 0}, "mean_difference": 18.8, "mean_absolute_difference_as_percent_of_the_mean_size": 3.1, "mean_absolute_difference_in_changes_between_members_as_percent_of_their_mean_size": 4.9}}}, {"quantity": "the width of the film's window of self-limited growth up to 400 °C, in K (25 for each temperature in it)", "methods_and_checks": ["Our own mean-field simulations of thermal ALD on one face of the film, every 25 °C from 50 to 650 °C, with rate constants from plane-wave DFT: rev-vdW-DF2's structures and vibrations, and each functional's single points. Doses are 10 Pa of the precursor for 2 s and 100 Pa of each co-reactant for 10 s. optB88-vdW is close kin to rev-vdW-DF2, and RPBE has no dispersion, which can give a molecule a false barrier to landing. The model has only the film's own surface and buries free carbon only where a quantity says so, so it can miss the decomposition that ends a real window. It assumes that by-products never return, so that an uphill cycle can run, that a dose of Si or B limits itself, and that just one layer of a compound film can react in a cycle, and mixes freely. It also assumes that H and a co-reactant's own species don't crowd the precursor's, though in DFT's layers they do. Many windows rest on that, so a note gives rev-vdW-DF2's value with shared crowding where it differs. Each cycle has its own list of steps, whose choice can change a carbon-bearing precursor's growth hundreds of times, and decide whether there is any. A full layer can jam, since a step's products need their whole size in it, which can give a false lack of growth. Growth can be very sensitive to those sizes: making one residue 7% smaller cut one cycle's a hundredfold, and giving fragments that differ only in H their own sizes, in place of one, moved some onsets by over 200 K, in several functionals alike. Growth counts as the film's where it's near its composition, the precursor doesn't go on depositing with its residues, and no one foreign solid stays favoured, with over one atom a nm² of its foreign elements on the face, through all the doses (in unlimited growth, the precursor's) of the last cycle, or of most of the last ones where they swing. One usually is after some dose, so a real film may be impure. Growth doesn't count as self-limited where a longer dose of the precursor, or of a co-reactant with Al or Zn, was found to raise the deposit steeply, to several layers. All four functionals put every checked deposition from a halide, a carbonyl or RuO4 too far uphill, by about half of its enthalpy's mean size, so a lack of growth, or etching, may be false even where they agree. This model missed our pass mark against published processes (70% of each outcome right, and temperatures within 50 K, better than guessing their median and 75% in order). So did an earlier version, whose cases guided its changes. It ran at its own doses, on flat faces, and is fitted to no case, but wasn't built blind to any. Growth counted, self-limited or not, at any temperature that the paper tried, unless one foreign solid stayed favoured. The figures are rev-vdW-DF2's. Its new cases are too few for a pass. Of 6 processes that grew the metal, it grew it in 3, but all of those are just old cases with one more dose. In 6 that grew an oxide or a nitride, it grew no metal, but nothing else either. For 7 precursors, its temperatures of decomposition were a mean 219 K from the published ones (42% of the absolute temperature; +162 K with its sign), or 120 K (23%; +40 K) if their carbon can become graphite, against 85 K for guessing their median. Many of the published ones are only upper bounds, and one is disputed. On the old cases, which are no test of the changes, it grew the metal in 19 of the 24 that did (RPBE in 4, and rev-vdW-DF2 in 2 if every adsorbate crowds every other), and wrongly in 3 of the 11 that didn't. It was off by 78 K (16%; +58 K) in 18 lowest reported temperatures of growth, against 47 K for guessing, and by 267 K (50%; +255 K) in 8 of decomposition, or 126 K (24%; +37 K) with graphite, against 86 K. Temperatures outside 50 to 650 °C count as those ends, and without graphite 9 of the 15 precursors didn't decompose below 650 °C. Most of the processes that grew the metal burn the ligands of Ru, Rh or Ir, and none confirms the model's growth from a chloride, or of a silicide or an aluminide. The model also missed our pass mark on published processes for Co, Cu, Ni, Pt, W and four nitrides, with no silicide or aluminide among them. They were listed beforehand, but the model was then changed after runs on closely related cycles, and a few weren't calculated. In rev-vdW-DF2 it grew the metal in 13 of 15 that did (7 if every adsorbate crowds every other, and 4 in RPBE), though two of those were only a Cu precursor's own decomposition. The count stayed at 13 until more of nitrogen's steps were added, which made it 14, but that came after these results had been seen, so the gain is no test. It grew the metal in just 2 of 12 more that had been set aside as poorer tests. It grew a conducting nitride in 2 of 10 that did, and only from 450 °C. Of 28 that gave an oxide, another nitride or nothing, it wrongly grew the conductor in 11 (4 with that crowding), and nothing in 14. With O₂ or O₃ as the only co-reactant, all 12 processes of Co, Cu, Ni and W really gave oxides, but it gave the metal in 7. It was off by a mean 122 K (23% of the absolute temperature; +89 K with its sign) in 11 lowest reported temperatures of growth, most of all on the nitrides, against 79 K for guessing their median. In 11 temperatures of decomposition, many only bounds and none on Cu or Ni, it was off by 264 K (51%; +264 K), or 135 K (26%; +84 K) with graphite, against 66 K. Those figures count as 650 °C the 2 that didn't grow below that, and the 7 that didn't decompose (1 with graphite)."], "members": [{"member": "C49-TiSi₂(021)", "note": "The precursor's carbon has no sink in the model's main runs, so any that stays shuts the face, and limits the growth by assumption. A lack of deposition by the precursor alone, or a window's upper end, is therefore no sign that it's stable. In the other limit, if its carbon can also become graphite with no barrier, which may be too easy, the precursor alone first goes on depositing at 600 °C in rev-vdW-DF2. Only bare C atoms and chains become graphite, so any other fragments can jam the face, and delay that by over 100 K.", "rev-vdW-DF2": 0.0, "r²SCAN+rVV10": 0.0, "optB88-vdW": 0.0, "RPBE": 0.0}, {"member": "C54-TiSi₂(111)", "note": "Any metal from the precursor by itself grows at this compound face's rates, though it would soon cover the face, so such growth may be false. The precursor's carbon has no sink in the model's main runs, so any that stays shuts the face, and limits the growth by assumption. A lack of deposition by the precursor alone, or a window's upper end, is therefore no sign that it's stable. In the other limit, if its carbon can also become graphite with no barrier, which may be too easy, the precursor alone first goes on depositing at 150 °C in rev-vdW-DF2. Only bare C atoms and chains become graphite, so any other fragments can jam the face, and delay that by over 100 K. Near or below the simulated amounts of Si*, DFT's layers rebuild the face or react, so their saturation is unsure, and a real face may go on reacting.", "rev-vdW-DF2": 0.0, "r²SCAN+rVV10": 0.0, "optB88-vdW": 0.0, "RPBE": 0.0}, {"member": "C54-TiSi₂(131)", "note": "The precursor's carbon has no sink in the model's main runs, so any that stays shuts the face, and limits the growth by assumption. A lack of deposition by the precursor alone, or a window's upper end, is therefore no sign that it's stable. In the other limit, if its carbon can also become graphite with no barrier, which may be too easy, the precursor alone first goes on depositing at 375 °C in rev-vdW-DF2. Only bare C atoms and chains become graphite, so any other fragments can jam the face, and delay that by over 100 K. Near or below the simulated amounts of Si*, DFT's layers rebuild the face or react, so their saturation is unsure, and a real face may go on reacting.", "rev-vdW-DF2": 0.0, "r²SCAN+rVV10": 0.0, "optB88-vdW": 0.0, "RPBE": 0.0}, {"member": "TiSi(210)", "note": "Any metal from the precursor by itself grows at this compound face's rates, though it would soon cover the face, so such growth may be false. The precursor's carbon has no sink in the model's main runs, so any that stays shuts the face, and limits the growth by assumption. A lack of deposition by the precursor alone, or a window's upper end, is therefore no sign that it's stable. In the other limit, if its carbon can also become graphite with no barrier, which may be too easy, the precursor alone first goes on depositing at 200 °C in rev-vdW-DF2. Only bare C atoms and chains become graphite, so any other fragments can jam the face, and delay that by over 100 K.", "rev-vdW-DF2": 0.0, "r²SCAN+rVV10": 0.0, "optB88-vdW": 0.0, "RPBE": 0.0}, {"member": "Ti₅Si₃(0001)", "note": "The precursor's carbon has no sink in the model's main runs, so any that stays shuts the face, and limits the growth by assumption. A lack of deposition by the precursor alone, or a window's upper end, is therefore no sign that it's stable. In the other limit, if its carbon can also become graphite with no barrier, which may be too easy, the precursor alone still stops up to 650 °C in rev-vdW-DF2. Other residues, or fragments that don't reach bare C, can still shut the face, so that is no sign of stability either. Near or below the simulated amounts of C*, DFT's layers rebuild the face or react, so their saturation is unsure, and a real face may go on reacting.", "rev-vdW-DF2": 0.0, "r²SCAN+rVV10": 0.0, "optB88-vdW": 0.0, "RPBE": 0.0}], "agreement": {"margin": 25.0, "all methods but RPBE": {"on_each_member's_sign": {"agree": 0, "disagree": 0, "too_close_to_tell": 5}, "on_each_pair's_order": {"agree": 0, "disagree": 0, "too_close_to_tell": 10}}, "all methods": {"on_each_member's_sign": {"agree": 0, "disagree": 0, "too_close_to_tell": 5}, "on_each_pair's_order": {"agree": 0, "disagree": 0, "too_close_to_tell": 10}}, "r²SCAN+rVV10 against rev-vdW-DF2": {"on_each_member's_sign": {"agree": 0, "disagree": 0, "too_close_to_tell": 5}, "on_each_pair's_order": {"agree": 0, "disagree": 0, "too_close_to_tell": 10}, "mean_difference": 0.0, "mean_absolute_difference_as_percent_of_the_mean_size": null, "mean_absolute_difference_in_changes_between_members_as_percent_of_their_mean_size": null}, "optB88-vdW against rev-vdW-DF2": {"on_each_member's_sign": {"agree": 0, "disagree": 0, "too_close_to_tell": 5}, "on_each_pair's_order": {"agree": 0, "disagree": 0, "too_close_to_tell": 10}, "mean_difference": 0.0, "mean_absolute_difference_as_percent_of_the_mean_size": null, "mean_absolute_difference_in_changes_between_members_as_percent_of_their_mean_size": null}, "RPBE against rev-vdW-DF2": {"on_each_member's_sign": {"agree": 0, "disagree": 0, "too_close_to_tell": 5}, "on_each_pair's_order": {"agree": 0, "disagree": 0, "too_close_to_tell": 10}, "mean_difference": 0.0, "mean_absolute_difference_as_percent_of_the_mean_size": null, "mean_absolute_difference_in_changes_between_members_as_percent_of_their_mean_size": null}}}]}